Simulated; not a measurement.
{"series": "On bare α-Al₂O₃(0001), a reagent hands one Cl to one Al atom, while the rest of it bonds to an O atom", "what_changes": "the reagent", "about": "These values are gathered from the members' own records, and the series may have further members that aren't given here. A pair of members is compared in the methods that have both. The methods disagree on it if two put it in opposite orders, each by more than any stated margin, and it's otherwise too close to tell if one is within that margin. Signs are counted likewise. A percentage is null where the mean size is within the margin. Agreement between methods doesn't show that they're right.", "quantities": [{"quantity": "the barrier from the lowest earlier minimum on the surface to the saddle, in eV", "methods_and_checks": ["A model of a step in thermal atomic layer etching. Materials and reagents are varied systematically, so this pair needn't be a known or workable etch. A star marks what is bound to the surface. Each gas is the one written molecule, though some would condense or form dimers, as those of Al and Ga do strongly. Plane-wave PAW DFT on slabs in the DFT code, with no zero-point terms. A learned potential proposed the structures, r²SCAN+rVV10 converged them, and any other method is a single point on those. This sort of step hasn't been checked against measurements on surfaces. RPBE has no dispersion term, so can put a state that dispersion binds, as it does a large adsorbed molecule, far too high. The methods' agreement is therefore also counted without it. A search with twice the effort and another seed led DFT to a highest saddle or a product over 0.1 eV lower in 8 of 28 repeated cases (by up to 1.19 eV), and to another sort of outcome in 3. On bare oxides alone, it found a lower one in 4 of 7. Products in which the halogen has also taken the site of one of the surface's O weren't sought, so the series leave out the few that turned up. "], "members": [{"member": "CCl₄", "note": "O* + CCl₄ → O–CCl₃* + Cl*. C goes to a bridging O that isn't bonded to that Al atom. On its way CCl₃ is held as a cation, with a Bader charge of +0.8. Other bonds have also changed by the path's end. Its path's highest saddle is another motion's."}, {"member": "COCl₂", "note": "O* + COCl₂ → O–COCl* + Cl*. C goes to a bridging O of the same Al atom. Its own record lists a doubt. It counts from the gas bound at another site.", "r²SCAN+rVV10": 0.69, "HSE06-D3(BJ)": 0.83, "rev-vdW-DF2": 0.63, "RPBE": 0.87, "ωB97M-V": 0.92}, {"member": "NbCl₅", "note": "O* + NbCl₅ → O–NbCl₄* + Cl*. Nb goes to a bridging O that isn't bonded to that Al atom. The Nb–O bond is already made at the path's start, and its forming may have a barrier.", "r²SCAN+rVV10": 0.09, "HSE06-D3(BJ)": 0.12, "rev-vdW-DF2": 0.07, "RPBE": -0.05, "ωB97M-V": 0.1}, {"member": "PCl₃", "note": "O* + PCl₃ → O–PCl₂* + Cl*. P goes to a bridging O of the same Al atom. A path with no barrier was found."}, {"member": "SO₂Cl₂", "note": "O* + SO₂Cl₂ → O–SO₂Cl* + Cl*. S goes to a bridging O of the same Al atom. No path was found."}], "agreement": {"margin": 0.03, "all methods but RPBE": {"on_each_member's_sign": {"agree": 2, "disagree": 0}, "on_each_pair's_order": {"agree": 1, "disagree": 0}}, "all methods": {"on_each_member's_sign": {"agree": 1, "disagree": 1}, "on_each_pair's_order": {"agree": 1, "disagree": 0}}, "HSE06-D3(BJ) against r²SCAN+rVV10": {"on_each_member's_sign": {"agree": 2, "disagree": 0}, "on_each_pair's_order": {"agree": 1, "disagree": 0}, "mean_difference": 0.085, "mean_absolute_difference_as_percent_of_the_mean_size": 21.8, "mean_absolute_difference_in_changes_between_members_as_percent_of_their_mean_size": 18.3}, "rev-vdW-DF2 against r²SCAN+rVV10": {"on_each_member's_sign": {"agree": 2, "disagree": 0}, "on_each_pair's_order": {"agree": 1, "disagree": 0}, "mean_difference": -0.04, "mean_absolute_difference_as_percent_of_the_mean_size": 10.3, "mean_absolute_difference_in_changes_between_members_as_percent_of_their_mean_size": 6.7}, "ωB97M-V against r²SCAN+rVV10": {"on_each_member's_sign": {"agree": 2, "disagree": 0}, "on_each_pair's_order": {"agree": 1, "disagree": 0}, "mean_difference": 0.12, "mean_absolute_difference_as_percent_of_the_mean_size": 30.8, "mean_absolute_difference_in_changes_between_members_as_percent_of_their_mean_size": 36.7}, "RPBE against r²SCAN+rVV10": {"on_each_member's_sign": {"agree": 1, "disagree": 1}, "on_each_pair's_order": {"agree": 1, "disagree": 0}, "mean_difference": 0.02, "mean_absolute_difference_as_percent_of_the_mean_size": 41.0, "mean_absolute_difference_in_changes_between_members_as_percent_of_their_mean_size": 53.3}}}, {"quantity": "the largest rise on the whole way from the reactants to the products, any desorption included, in eV", "methods_and_checks": ["A model of a step in thermal atomic layer etching. Materials and reagents are varied systematically, so this pair needn't be a known or workable etch. A star marks what is bound to the surface. Each gas is the one written molecule, though some would condense or form dimers, as those of Al and Ga do strongly. Plane-wave PAW DFT on slabs in the DFT code, with no zero-point terms. A learned potential proposed the structures, r²SCAN+rVV10 converged them, and any other method is a single point on those. This sort of step hasn't been checked against measurements on surfaces. RPBE has no dispersion term, so can put a state that dispersion binds, as it does a large adsorbed molecule, far too high. The methods' agreement is therefore also counted without it. A search with twice the effort and another seed led DFT to a highest saddle or a product over 0.1 eV lower in 8 of 28 repeated cases (by up to 1.19 eV), and to another sort of outcome in 3. On bare oxides alone, it found a lower one in 4 of 7. Products in which the halogen has also taken the site of one of the surface's O weren't sought, so the series leave out the few that turned up. "], "members": [{"member": "CCl₄", "note": "O* + CCl₄ → O–CCl₃* + Cl*. C goes to a bridging O that isn't bonded to that Al atom. On its way CCl₃ is held as a cation, with a Bader charge of +0.8. Other bonds have also changed by the path's end. Its path's highest saddle is another motion's."}, {"member": "COCl₂", "note": "O* + COCl₂ → O–COCl* + Cl*. C goes to a bridging O of the same Al atom. Its own record lists a doubt. It counts from the gas bound at another site.", "r²SCAN+rVV10": 0.69, "HSE06-D3(BJ)": 0.83, "rev-vdW-DF2": 0.63, "RPBE": 0.87, "ωB97M-V": 0.92}, {"member": "NbCl₅", "note": "O* + NbCl₅ → O–NbCl₄* + Cl*. Nb goes to a bridging O that isn't bonded to that Al atom. The Nb–O bond is already made at the path's start, and its forming may have a barrier.", "r²SCAN+rVV10": 0.09, "HSE06-D3(BJ)": 0.12, "rev-vdW-DF2": 0.07, "RPBE": 0.0, "ωB97M-V": 0.1}, {"member": "PCl₃", "note": "O* + PCl₃ → O–PCl₂* + Cl*. P goes to a bridging O of the same Al atom. No saddle was found on its path. Its own record lists a doubt.", "r²SCAN+rVV10": 0.0}, {"member": "SO₂Cl₂", "note": "O* + SO₂Cl₂ → O–SO₂Cl* + Cl*. S goes to a bridging O of the same Al atom. No path was found."}], "agreement": {"margin": 0.03, "all methods but RPBE": {"on_each_member's_sign": {"agree": 2, "disagree": 0}, "on_each_pair's_order": {"agree": 1, "disagree": 0}}, "all methods": {"on_each_member's_sign": {"agree": 1, "disagree": 0, "too_close_to_tell": 1}, "on_each_pair's_order": {"agree": 1, "disagree": 0}}, "HSE06-D3(BJ) against r²SCAN+rVV10": {"on_each_member's_sign": {"agree": 2, "disagree": 0}, "on_each_pair's_order": {"agree": 1, "disagree": 0}, "mean_difference": 0.085, "mean_absolute_difference_as_percent_of_the_mean_size": 21.8, "mean_absolute_difference_in_changes_between_members_as_percent_of_their_mean_size": 18.3}, "rev-vdW-DF2 against r²SCAN+rVV10": {"on_each_member's_sign": {"agree": 2, "disagree": 0}, "on_each_pair's_order": {"agree": 1, "disagree": 0}, "mean_difference": -0.04, "mean_absolute_difference_as_percent_of_the_mean_size": 10.3, "mean_absolute_difference_in_changes_between_members_as_percent_of_their_mean_size": 6.7}, "ωB97M-V against r²SCAN+rVV10": {"on_each_member's_sign": {"agree": 2, "disagree": 0}, "on_each_pair's_order": {"agree": 1, "disagree": 0}, "mean_difference": 0.12, "mean_absolute_difference_as_percent_of_the_mean_size": 30.8, "mean_absolute_difference_in_changes_between_members_as_percent_of_their_mean_size": 36.7}, "RPBE against r²SCAN+rVV10": {"on_each_member's_sign": {"agree": 1, "disagree": 0, "too_close_to_tell": 1}, "on_each_pair's_order": {"agree": 1, "disagree": 0}, "mean_difference": 0.045, "mean_absolute_difference_as_percent_of_the_mean_size": 34.6, "mean_absolute_difference_in_changes_between_members_as_percent_of_their_mean_size": 45.0}}}, {"quantity": "the saddle's energy from the gas, in eV", "methods_and_checks": ["A model of a step in thermal atomic layer etching. Materials and reagents are varied systematically, so this pair needn't be a known or workable etch. A star marks what is bound to the surface. Each gas is the one written molecule, though some would condense or form dimers, as those of Al and Ga do strongly. Plane-wave PAW DFT on slabs in the DFT code, with no zero-point terms. A learned potential proposed the structures, r²SCAN+rVV10 converged them, and any other method is a single point on those. This sort of step hasn't been checked against measurements on surfaces. RPBE has no dispersion term, so can put a state that dispersion binds, as it does a large adsorbed molecule, far too high. The methods' agreement is therefore also counted without it. A search with twice the effort and another seed led DFT to a highest saddle or a product over 0.1 eV lower in 8 of 28 repeated cases (by up to 1.19 eV), and to another sort of outcome in 3. On bare oxides alone, it found a lower one in 4 of 7. Products in which the halogen has also taken the site of one of the surface's O weren't sought, so the series leave out the few that turned up. "], "members": [{"member": "CCl₄", "note": "O* + CCl₄ → O–CCl₃* + Cl*. C goes to a bridging O that isn't bonded to that Al atom. On its way CCl₃ is held as a cation, with a Bader charge of +0.8. Other bonds have also changed by the path's end. Its path's highest saddle is another motion's."}, {"member": "COCl₂", "note": "O* + COCl₂ → O–COCl* + Cl*. C goes to a bridging O of the same Al atom. Its own record lists a doubt.", "r²SCAN+rVV10": -0.31, "HSE06-D3(BJ)": -0.21, "rev-vdW-DF2": -0.22, "RPBE": 0.62, "ωB97M-V": -0.08}, {"member": "NbCl₅", "note": "O* + NbCl₅ → O–NbCl₄* + Cl*. Nb goes to a bridging O that isn't bonded to that Al atom. The Nb–O bond is already made at the path's start, and its forming may have a barrier.", "r²SCAN+rVV10": -2.92, "HSE06-D3(BJ)": -3.17, "rev-vdW-DF2": -2.65, "RPBE": -0.95, "ωB97M-V": -3.03}, {"member": "PCl₃", "note": "O* + PCl₃ → O–PCl₂* + Cl*. P goes to a bridging O of the same Al atom. A path with no barrier was found."}, {"member": "SO₂Cl₂", "note": "O* + SO₂Cl₂ → O–SO₂Cl* + Cl*. S goes to a bridging O of the same Al atom. No path was found."}], "agreement": {"margin": 0.03, "all methods but RPBE": {"on_each_member's_sign": {"agree": 2, "disagree": 0}, "on_each_pair's_order": {"agree": 1, "disagree": 0}}, "all methods": {"on_each_member's_sign": {"agree": 1, "disagree": 1}, "on_each_pair's_order": {"agree": 1, "disagree": 0}}, "HSE06-D3(BJ) against r²SCAN+rVV10": {"on_each_member's_sign": {"agree": 2, "disagree": 0}, "on_each_pair's_order": {"agree": 1, "disagree": 0}, "mean_difference": -0.075, "mean_absolute_difference_as_percent_of_the_mean_size": 10.8, "mean_absolute_difference_in_changes_between_members_as_percent_of_their_mean_size": 13.4}, "rev-vdW-DF2 against r²SCAN+rVV10": {"on_each_member's_sign": {"agree": 2, "disagree": 0}, "on_each_pair's_order": {"agree": 1, "disagree": 0}, "mean_difference": 0.18, "mean_absolute_difference_as_percent_of_the_mean_size": 11.1, "mean_absolute_difference_in_changes_between_members_as_percent_of_their_mean_size": 6.9}, "ωB97M-V against r²SCAN+rVV10": {"on_each_member's_sign": {"agree": 2, "disagree": 0}, "on_each_pair's_order": {"agree": 1, "disagree": 0}, "mean_difference": 0.06, "mean_absolute_difference_as_percent_of_the_mean_size": 10.5, "mean_absolute_difference_in_changes_between_members_as_percent_of_their_mean_size": 13.0}, "RPBE against r²SCAN+rVV10": {"on_each_member's_sign": {"agree": 1, "disagree": 1}, "on_each_pair's_order": {"agree": 1, "disagree": 0}, "mean_difference": 1.45, "mean_absolute_difference_as_percent_of_the_mean_size": 89.8, "mean_absolute_difference_in_changes_between_members_as_percent_of_their_mean_size": 39.8}}}, {"quantity": "the adsorption energy, in eV", "methods_and_checks": ["A model of a step in thermal atomic layer etching. Materials and reagents are varied systematically, so this pair needn't be a known or workable etch. A star marks what is bound to the surface. Each gas is the one written molecule, though some would condense or form dimers, as those of Al and Ga do strongly. Plane-wave PAW DFT on slabs in the DFT code, with no zero-point terms. A learned potential proposed the structures, r²SCAN+rVV10 converged them, and any other method is a single point on those. This sort of step hasn't been checked against measurements on surfaces. RPBE has no dispersion term, so can put a state that dispersion binds, as it does a large adsorbed molecule, far too high. The methods' agreement is therefore also counted without it. A search with twice the effort and another seed led DFT to a highest saddle or a product over 0.1 eV lower in 8 of 28 repeated cases (by up to 1.19 eV), and to another sort of outcome in 3. On bare oxides alone, it found a lower one in 4 of 7. Products in which the halogen has also taken the site of one of the surface's O weren't sought, so the series leave out the few that turned up. "], "members": [{"member": "CCl₄", "note": "O* + CCl₄ → O–CCl₃* + Cl*. Its own record lists a doubt.", "r²SCAN+rVV10": -0.74, "HSE06-D3(BJ)": -0.84, "rev-vdW-DF2": -0.63, "RPBE": 0.1}, {"member": "COCl₂", "note": "O* + COCl₂ → O–COCl* + Cl*. Its own record lists a doubt.", "r²SCAN+rVV10": -1.0, "HSE06-D3(BJ)": -1.05, "rev-vdW-DF2": -0.85, "RPBE": -0.25, "ωB97M-V": -1.0}, {"member": "NbCl₅", "note": "O* + NbCl₅ → O–NbCl₄* + Cl*. The gas is bound as an adduct, by its Nb to the surface's O.", "r²SCAN+rVV10": -3.01, "HSE06-D3(BJ)": -3.29, "rev-vdW-DF2": -2.72, "RPBE": -0.9, "ωB97M-V": -3.13}, {"member": "SO₂Cl₂", "note": "O* + SO₂Cl₂ → O–SO₂Cl* + Cl*. Its own record lists a doubt.", "r²SCAN+rVV10": -1.14, "HSE06-D3(BJ)": -1.29, "rev-vdW-DF2": -0.96, "RPBE": -0.14, "ωB97M-V": -1.22}], "agreement": {"margin": 0.03, "all methods but RPBE": {"on_each_member's_sign": {"agree": 4, "disagree": 0}, "on_each_pair's_order": {"agree": 6, "disagree": 0}}, "all methods": {"on_each_member's_sign": {"agree": 3, "disagree": 1}, "on_each_pair's_order": {"agree": 5, "disagree": 1}}, "HSE06-D3(BJ) against r²SCAN+rVV10": {"on_each_member's_sign": {"agree": 4, "disagree": 0}, "on_each_pair's_order": {"agree": 6, "disagree": 0}, "mean_difference": -0.145, "mean_absolute_difference_as_percent_of_the_mean_size": 9.8, "mean_absolute_difference_in_changes_between_members_as_percent_of_their_mean_size": 10.6}, "rev-vdW-DF2 against r²SCAN+rVV10": {"on_each_member's_sign": {"agree": 4, "disagree": 0}, "on_each_pair's_order": {"agree": 6, "disagree": 0}, "mean_difference": 0.182, "mean_absolute_difference_as_percent_of_the_mean_size": 12.4, "mean_absolute_difference_in_changes_between_members_as_percent_of_their_mean_size": 8.2}, "ωB97M-V against r²SCAN+rVV10": {"on_each_member's_sign": {"agree": 3, "disagree": 0}, "on_each_pair's_order": {"agree": 3, "disagree": 0}, "mean_difference": -0.0667, "mean_absolute_difference_as_percent_of_the_mean_size": 3.9, "mean_absolute_difference_in_changes_between_members_as_percent_of_their_mean_size": 6.0}, "RPBE against r²SCAN+rVV10": {"on_each_member's_sign": {"agree": 3, "disagree": 1}, "on_each_pair's_order": {"agree": 5, "disagree": 1}, "mean_difference": 1.17, "mean_absolute_difference_as_percent_of_the_mean_size": 79.8, "mean_absolute_difference_in_changes_between_members_as_percent_of_their_mean_size": 61.0}}}, {"quantity": "the reaction energy, in eV", "methods_and_checks": ["A model of a step in thermal atomic layer etching. Materials and reagents are varied systematically, so this pair needn't be a known or workable etch. A star marks what is bound to the surface. Each gas is the one written molecule, though some would condense or form dimers, as those of Al and Ga do strongly. Plane-wave PAW DFT on slabs in the DFT code, with no zero-point terms. A learned potential proposed the structures, r²SCAN+rVV10 converged them, and any other method is a single point on those. This sort of step hasn't been checked against measurements on surfaces. RPBE has no dispersion term, so can put a state that dispersion binds, as it does a large adsorbed molecule, far too high. The methods' agreement is therefore also counted without it. A search with twice the effort and another seed led DFT to a highest saddle or a product over 0.1 eV lower in 8 of 28 repeated cases (by up to 1.19 eV), and to another sort of outcome in 3. On bare oxides alone, it found a lower one in 4 of 7. Products in which the halogen has also taken the site of one of the surface's O weren't sought, so the series leave out the few that turned up. "], "members": [{"member": "CCl₄", "note": "O* + CCl₄ → O–CCl₃* + Cl*. Other bonds changed too, so its value isn't this step's."}, {"member": "COCl₂", "note": "O* + COCl₂ → O–COCl* + Cl*. It's to the lowest product that was found, and not the path's own. Its own record lists a doubt.", "r²SCAN+rVV10": -2.54, "HSE06-D3(BJ)": -2.52, "rev-vdW-DF2": -2.38, "RPBE": -1.88, "ωB97M-V": -2.56}, {"member": "NbCl₅", "note": "O* + NbCl₅ → O–NbCl₄* + Cl*. It's to the lowest product that was found, and not the path's own.", "r²SCAN+rVV10": -4.01, "HSE06-D3(BJ)": -4.33, "rev-vdW-DF2": -3.66, "RPBE": -2.05, "ωB97M-V": -4.18}, {"member": "PCl₃", "note": "O* + PCl₃ → O–PCl₂* + Cl*. It's to the lowest product that was found, and not the path's own. Its own record lists a doubt.", "r²SCAN+rVV10": -1.99, "HSE06-D3(BJ)": -2.12, "rev-vdW-DF2": -1.79, "RPBE": -1.03, "ωB97M-V": -1.97}, {"member": "SO₂Cl₂", "note": "O* + SO₂Cl₂ → O–SO₂Cl* + Cl*. In its product 2 of the slab's own bonds to O have also parted. Its own record lists a doubt.", "r²SCAN+rVV10": -2.67, "HSE06-D3(BJ)": -2.78, "rev-vdW-DF2": -2.44, "RPBE": -1.87, "ωB97M-V": -2.79}], "agreement": {"margin": 0.03, "all methods but RPBE": {"on_each_member's_sign": {"agree": 4, "disagree": 0}, "on_each_pair's_order": {"agree": 6, "disagree": 0}}, "all methods": {"on_each_member's_sign": {"agree": 4, "disagree": 0}, "on_each_pair's_order": {"agree": 5, "disagree": 0, "too_close_to_tell": 1}}, "HSE06-D3(BJ) against r²SCAN+rVV10": {"on_each_member's_sign": {"agree": 4, "disagree": 0}, "on_each_pair's_order": {"agree": 6, "disagree": 0}, "mean_difference": -0.135, "mean_absolute_difference_as_percent_of_the_mean_size": 5.2, "mean_absolute_difference_in_changes_between_members_as_percent_of_their_mean_size": 16.8}, "rev-vdW-DF2 against r²SCAN+rVV10": {"on_each_member's_sign": {"agree": 4, "disagree": 0}, "on_each_pair's_order": {"agree": 6, "disagree": 0}, "mean_difference": 0.235, "mean_absolute_difference_as_percent_of_the_mean_size": 8.4, "mean_absolute_difference_in_changes_between_members_as_percent_of_their_mean_size": 9.7}, "ωB97M-V against r²SCAN+rVV10": {"on_each_member's_sign": {"agree": 4, "disagree": 0}, "on_each_pair's_order": {"agree": 6, "disagree": 0}, "mean_difference": -0.0725, "mean_absolute_difference_as_percent_of_the_mean_size": 2.9, "mean_absolute_difference_in_changes_between_members_as_percent_of_their_mean_size": 10.8}, "RPBE against r²SCAN+rVV10": {"on_each_member's_sign": {"agree": 4, "disagree": 0}, "on_each_pair's_order": {"agree": 5, "disagree": 0, "too_close_to_tell": 1}, "mean_difference": 1.09, "mean_absolute_difference_as_percent_of_the_mean_size": 39.1, "mean_absolute_difference_in_changes_between_members_as_percent_of_their_mean_size": 65.6}}}]}